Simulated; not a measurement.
{"formula": "Ca5Sn2N6", "space_group": "C2/m", "property": "Bader charges", "method": {"name": "r²SCAN, with Bader's analysis of the density", "program": "our DFT code", "known_error": "In our tests on over 100 crystals, our DFT code's and VASP's mean charges of an element differed by 0.01 e in the median, and by about 0.3 e at most, in perchlorates, where our DFT code's match a calculation with all the electrons."}, "notes": ["Sites are numbered by element in the order of the structure's list, and are given only where an element's atoms differ by 0.05 e or more.", "A Bader charge is not an oxidation state: in a salt it's usually smaller, and in an alloy it also counts how the atoms share the space.", "Our own script averages the atoms' charges, and gives any maximum of the density on a bond between two like atoms of a non-metal or metalloid to those atoms.", "The values leave out spin–orbit coupling.", "The remaining notes are on the crystal's structure and ground state.", "The gap in r²SCAN is typically 20 to 30% too narrow, by our tests."], "caution": "The crystal's structure or ground state is in some doubt; see the notes after the results.", "values": {"mean_charges_e": {"Ca": 1.48, "Sn": 1.68, "N": -1.79}, "charges_of_unlike_sites_e": {"Ca1": 1.46, "Ca2": 1.43, "Ca3": 1.5, "Ca4": 1.51, "N1": -1.72, "N2": -1.75, "N3": -1.81, "N4": -1.83}, "mean_basin_volumes_Å3": {"Ca": 13.1, "Sn": 15.7, "N": 19.7}}, "structure": {"cell": {"a": 6.545, "b": 10.809, "c": 12.191, "beta": 93.76}, "sites": [["Ca", "4g", 0, 0.2343, 0], ["Ca", "4h", 0, 0.2546, 0.5], ["Ca", "4i", 0.0747, 0, 0.7188], ["Ca", "8j", 0.0434, 0.3266, 0.7579], ["Sn", "4i", 0.2938, 0, 0.4392], ["Sn", "4i", 0.3056, 0, 0.9366], ["N", "4i", 0.3784, 0, 0.1056], ["N", "4i", 0.3921, 0, 0.6085], ["N", "8j", 0.1756, 0.1578, 0.3689], ["N", "8j", 0.2113, 0.1627, 0.8634]], "relaxed_in": "r²SCAN", "starting_structure": "a guess, made by putting other elements into another crystal's structure, and relaxing or resizing it with learned potentials"}, "ground_state": {"method": "r²SCAN", "program": "our DFT code", "energy_above_hull_meV_per_atom": 98, "magnetic_order": "none"}, "notes_on_the_results": {"notes": ["The remaining notes are on the crystal's structure and ground state.", "Learned potentials relaxed some other structures of this formula and put them higher, and DFT didn't calculate them, so one may still be lower."]}, "run_times": {"this_property": ["Our DFT code, r²SCAN single point with Bader charges (26 atoms, 108 k-points): 17 s on 16 vCPUs (AMD EPYC)."]}}